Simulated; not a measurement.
{"formula": "Ir3Ga2B", "space_group": "Pmm2", "property": "orbital make-up of the electronic states", "method": {"name": "r²SCAN, with Löwdin's projections of the states", "program": "our DFT code", "known_error": "In our tests on 61 crystals, our DFT code and VASP agreed within 0.05 eV on a centre and 1 point on a share nine times in ten, but another choice of orbitals often changes a share by 10 to 60% of itself, and typically moves a centre by 0.1 eV, or by 0.3 for an early metal's d and 0.7 for a metal's p."}, "notes": ["Our DFT code projects the states on free atoms' orbitals, made orthogonal by Löwdin's method, and our own script averages over energy, so counts and shares are approximate.", "A shell's centre is the mean energy of the middle 80% of its filled states, over all its element's atoms, and its marks are the means around their 10% and 90% points. Its count includes its share of the bonds, so a formally empty shell has one too.", "Energies are from the Fermi level, and states are counted down to −12 eV, or −17 for Ga 4s, Ga 4p and B 2p. A shell may have gaps between its marks, so its centre is a mean and needn't be a level. Weight in a distant band can pull a mark far out, and the centre too.", "Densities of states are of both spins, and are converged to about 5%, except beside narrow peaks and in dips. Those at the Fermi level are averaged over about 0.1 eV, so beside a steep edge they take in its tail.", "The rest of the states lies in shells that aren't named, such as most elements' outer s, or in no orbital, as between the atoms. Most metals' empty p shells aren't projected on, so their neighbours' counts and shares take in part of that weight.", "These states are calculated without spin–orbit coupling, which would split Ir 5d."], "values": {"filled_shells": {"Ir 5d": {"electrons_per_atom": 8.0, "centre_eV": -3.3, "lower_mark_eV": -6.6, "upper_mark_eV": -0.9}, "Ga 4s": {"electrons_per_atom": 1.0, "centre_eV": -7.89, "lower_mark_eV": -10.7, "upper_mark_eV": -3.8}, "Ga 4p": {"electrons_per_atom": 2.1, "centre_eV": -4.82, "lower_mark_eV": -9.3, "upper_mark_eV": -1.5}, "B 2p": {"electrons_per_atom": 2.4, "centre_eV": -5.05, "lower_mark_eV": -8.2, "upper_mark_eV": -1.9}}, "states_at_the_fermi_level_per_eV_per_atom": 0.24, "mean_states_per_eV_per_atom_in_ranges_from_the_fermi_level": {"−1.5 to 0 eV": 0.61, "−0.3 to 0 eV": 0.3, "0 to 0.3 eV": 0.22, "0 to 1.5 eV": 0.23}, "shares_at_the_fermi_level_percent": {"Ir 5d": 65, "Ga 4p": 15, "B 2p": 8, "Ga 4s": 2, "the rest": 11}, "states_at_the_fermi_level_per_eV_per_atom_of_its_element": {"Ir 5d": 0.31, "Ga 4s": 0.016, "Ga 4p": 0.11, "B 2p": 0.11}}, "structure": {"cell": {"a": 2.831, "b": 2.914, "c": 9.604}, "sites": [["Ir", "1a", 0, 0, 0], ["Ir", "1a", 0, 0, 0.3372], ["Ir", "1b", 0, 0.5, 0.6012], ["Ga", "1d", 0.5, 0.5, 0.1721], ["Ga", "1d", 0.5, 0.5, 0.8278], ["B", "1c", 0.5, 0, 0.5096]], "relaxed_in": "r²SCAN", "starting_structure": "a guess, made by putting other elements into another crystal's structure, and relaxing or resizing it with learned potentials"}, "ground_state": {"method": "r²SCAN", "program": "our DFT code", "energy_above_hull_meV_per_atom": 18, "magnetic_order": "none"}, "notes_on_the_results": {"notes": ["Within 1.5 eV of the Fermi level the density of states, per eV and atom and averaged over about 0.1 eV, is highest (0.89) at −1.45 eV. Within 1.5 eV of the Fermi level it is lowest (0.18) at +0.75 eV."]}, "run_times": {"this_property": ["Our DFT code, r²SCAN single point with density of states (6 atoms, 624 k-points, 3,542-point k-mesh for the density of states): 23 s on 16 vCPUs (AMD EPYC)."]}}